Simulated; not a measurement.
{"material": "R3m BaTiO₃(11-20) on I4₁/amd NbBO₄(100)", "family": "junctions of semiconductors and insulators", "design": {"substrate": "NbBO4", "film": "BaTiO3 R3m", "fit": 1}, "method": "One abrupt interface between two stoichiometric slabs in vacuum, at 0 K, with the film strained to the substrate. The bulk runs that line the slabs up are on that build too, but HSE06's edges are from an earlier one, and keep the places that they have there against the middle of r²SCAN+rVV10's gap. Indices are on the axes of each space group's standard setting. Each crystal was relaxed beforehand in r²SCAN+rVV10 in VASP. The learned potential PET-MAD ranked its faces and endings, and with D3 chose the arrangement, and but for magnetic metals and some other magnets set the film's thinning and inner displacements and each slab's far face, which DFT at first holds as they are. On earlier builds of our DFT code (PAW, 480 eV, dipole correction), r²SCAN+rVV10 first relaxed up to 6 Å on each side of the interface, and the same atoms of each slab alone, for up to three pairs of endings. The reported pair is the one that then had the highest work of separation less the cost of its two cuts, which is the potential's less what the bare slabs gain in DFT. Our DFT code's own optimiser moved every atom of the film, in the joined cell and alone, and the substrate's outer layers in the joined cell. The bare substrate stayed as it was. Band edges are those of the unstrained bulk crystals in HSE06, plus any spin–orbit shift, lined up by the atoms' potentials in each slab's middle, and followed to the interface along any field there. The spin–orbit shifts of NbBO₄ and BaTiO₃ are from r²SCAN in VASP.", "check_against_measurements": {"summary": "The valence offsets were compared with published measurements on 103 pairs, whatever face was measured, and the conduction offsets on 40, many of them derived from measured gaps. They were 0.91 and 0.93 eV off (root mean square). Half of the valence offsets were within 0.38 eV, but 19 missed by over 1 eV, and the worst by 3.9 eV. Sorted afterwards, those with a face that is said to be made neutral by a partly filled plane, or with a warning of a field, did no better than predicting no change, and those with a gap of over 6 eV were about 1.2 eV off. The work and the dipole are unchecked. About a fifth of the library was added after this comparison: most of its magnets, ordered alloys and semimetals, every crystal of over 24 atoms, and those with Pr, Nd or a noble gas.", "properties": {"valence offset": {"bar": "missed, with a mean error in a change of 0.92 eV, against a bar of 0.35 and 1.76 for predicting no change", "least_change_taken_as_resolved": "0.95 eV"}, "conduction offset": {"bar": "missed, with a mean error in a change of 0.70 eV, against a bar of 0.35 and 1.42 for predicting no change", "least_change_taken_as_resolved": "0.95 eV"}}}, "known_limit": "Our DFT code often warns that a k-mesh, which is shifted off Γ, lacks the crystal's symmetry. For 107 bulk crystals with that warning, the HSE06 gaps were within 0.1 eV of VASP's. Its effect on the slabs is untested.", "warnings": ["Nothing tests how far the two crystals would react in time, or whether this interface could be grown. Other faces, endings or oxygen contents can give very different values."], "caution": "Some of these results are doubtful; see the notes after them.", "substrate": {"formula": "NbBO4", "space_group": "I4_1/amd", "lattice_lengths_A": [6.216, 6.216, 5.482], "face": "(100)", "cells_in_the_ending": 1, "outer_planes_before_relaxing": "O₂, Nb₂B₂O₄ at 1.1 Å, O₂ at 2.2 Å", "on_the_relaxed_bare_face": "each element's outermost atom lies at a depth of 0.0 Å for O, 1.0 Å for B and 1.1 Å for Nb", "hse06_gap_eV": 4.3, "r2scan_rvv10_gap_without_spin_orbit_coupling_eV": 3.18, "spin_orbit_coupling_included": true, "bare_ionisation_energy_eV": 8.8, "bare_electron_affinity_eV": 4.5}, "film": {"formula": "BaTiO3", "space_group": "R3m", "lattice_lengths_A": [5.654, 5.654, 6.944], "face": "(11-20)", "cells_in_the_ending": 1, "outer_planes_before_relaxing": "O, BaTiO at 1.4 Å, O₂ at 2.8 Å (the cut goes through a plane of O₂, and leaves it partly filled, with O)", "on_the_relaxed_bare_face": "each element's outermost atom lies at a depth of 0.0 Å for O, 1.0 Å for Ba and 1.3 Å for Ti", "note": "The lattice lengths are the unstrained crystal's, and the bare levels the strained film's.", "hse06_gap_eV": 3.67, "r2scan_rvv10_gap_without_spin_orbit_coupling_eV": 2.59, "spin_orbit_coupling_included": true, "bare_ionisation_energy_eV": 6.99, "bare_electron_affinity_eV": 3.32}, "fit": "3 cells of BaTiO₃(11-20) on 2 of NbBO₄(100), with [1-102] along [001], in 68.2 Å² and 249 atoms; the film is strained by +3.6% and −3.2% in the plane, and started at −0.1% along its normal", "values": {"valence_offset_eV": -0.1, "conduction_offset_eV": -0.74, "work_of_separation_J_per_m2": 1.88, "shortest_distance_across_A": 1.95, "interface_dipole_eV": -1.91, "alignment": "between types I and II, as the two valence edges are nearly level"}, "standard_errors": {}, "definitions": {"valence_offset_eV": "The film's valence edge less the substrate's.", "conduction_offset_eV": "The film's conduction edge less the substrate's.", "work_of_separation_J_per_m2": "The energy to part the interface into two relaxed slabs, with the film still strained.", "shortest_distance_across_A": "The shortest distance between an atom of the substrate and one of the film.", "interface_dipole_eV": "How far joining raises the film's levels against the substrate's, from where a common vacuum level puts them."}, "search": ["the learned potential PET-MAD, with D3's dispersion, relaxed 32 placings, and has a work of separation of 1.89 J/m² for this one", "NbBO₄ ends, before relaxing and in one cell of its face, in O₂, Nb₂B₂O₄ at 1.1 Å, O₂ at 2.2 Å", "BaTiO₃ ends, before relaxing and in one cell of its face, in O, BaTiO at 1.4 Å, O₂ at 2.8 Å (the cut goes through a plane of O₂, and leaves it partly filled, with O)"], "other_endings": [], "bonding": "shortest distance across 1.95 Å (O–Nb, the film's atom first); contacts within 1.17 times their covalent radii and 0.7 Å of both atoms' shortest: O–Nb 4.4 per nm² at 1.95–2.06 Å, Ti–O 4.4 per nm² at 2.09–2.61 Å, Ba–O 7.3 per nm² at 2.51–2.86 Å, Ba–B 2.9 per nm² at 3.27–3.30 Å", "structure": {"cell_A": [[5.482, 0.0, 0.0], [0.0, 12.432, 0.0], [0.0, 0.0, 51.2]], "symbols": "O O Nb Nb B B O O O O O O O O Nb Nb B B O O O O O O O O Nb Nb B B O O O O O O O O Nb Nb B B O O O O O O O O Nb Nb B B O O O O O O O O Nb Nb B B O O O O O O O O Nb Nb B B O O O O O O O O Nb Nb B B O O O O O O O O Nb Nb B B O O O O O O O O Nb Nb B B O O O O O O O O Nb Nb B B O O O O O O O O Nb Nb B B O O O O O O O Ba Ti O O O Ba Ti O O O Ba Ti O O O Ba Ti O O O Ba Ti O O O Ba Ti O O O Ba Ti O O O Ba Ti O O O Ba Ti O O O Ba Ti O O O Ba Ti O O O Ba Ti O O O Ba Ti O O O Ba Ti O O O Ba Ti O O O Ba Ti O O O Ba Ti O O O Ba Ti O O O Ba Ti O O O Ba Ti O O O Ba Ti O O", "substrate_atoms": 144, "positions_from_the_learned_potential_A": [[4.4, 3.11, 6.65], [5.2, 0.0, 6.65], [1.28, 12.43, 7.77], [2.83, 3.11, 7.78], [5.46, 3.1, 7.62], [4.13, 12.43, 7.62], [0.99, 2.02, 7.6], [3.12, 1.08, 7.6], [0.99, 4.19, 7.6], [3.12, 5.13, 7.6], [5.02, 12.43, 8.88], [4.58, 3.11, 8.88], [1.77, 12.43, 9.73], [2.35, 3.11, 9.73], [4.12, 3.11, 10.85], [5.47, 0.0, 10.85], [2.74, 12.43, 10.86], [1.38, 3.11, 10.86], [3.69, 5.1, 10.86], [0.42, 4.22, 10.86], [3.69, 1.11, 10.86], [0.42, 2.0, 10.86], [2.33, 3.11, 11.96], [1.78, 0.0, 11.96], [4.52, 3.11, 12.85], [5.07, 0.0, 12.85], [1.37, 0.0, 13.96], [2.74, 3.11, 13.96], [0.0, 3.11, 13.96], [4.11, 0.0, 13.96], [0.96, 2.0, 13.96], [3.15, 1.11, 13.96], [0.96, 4.22, 13.96], [3.15, 5.11, 13.96], [5.07, 0.0, 15.07], [4.52, 3.11, 15.07], [1.78, 0.0, 15.96], [2.33, 3.11, 15.96], [4.11, 3.11, 17.07], [0.0, 0.0, 17.07], [2.74, 0.0, 17.07], [1.37, 3.11, 17.07], [3.7, 5.11, 17.07], [0.41, 4.22, 17.07], [3.7, 1.11, 17.07], [0.41, 2.0, 17.07], [2.33, 3.11, 18.18], [1.78, 0.0, 18.18], [4.52, 3.11, 19.07], [5.07, 0.0, 19.07], [1.37, 0.0, 20.21], [2.74, 3.1, 20.2], [5.47, 3.1, 20.2], [4.12, 12.43, 20.2], [0.95, 1.99, 20.2], [3.15, 1.1, 20.22], [0.95, 4.21, 20.18], [3.16, 5.1, 20.12], [5.08, 12.43, 21.31], [4.5, 3.09, 21.3], [1.73, 12.42, 22.43], [2.32, 3.08, 22.21], [4.06, 3.17, 23.37], [5.43, 0.01, 23.37], [2.77, 12.42, 23.49], [1.38, 3.19, 23.33], [3.68, 5.15, 23.22], [0.4, 4.25, 23.1], [3.7, 1.14, 23.3], [0.41, 2.04, 23.5], [2.28, 3.32, 24.46], [1.64, 6.22, 24.24], [4.4, 9.32, 6.65], [5.2, 6.22, 6.65], [1.28, 6.21, 7.77], [2.83, 9.32, 7.78], [5.46, 9.32, 7.62], [4.13, 6.21, 7.62], [0.99, 8.24, 7.6], [3.12, 7.3, 7.6], [0.99, 10.41, 7.6], [3.12, 11.34, 7.6], [5.02, 6.21, 8.88], [4.58, 9.32, 8.88], [1.77, 6.21, 9.73], [2.35, 9.33, 9.73], [4.12, 9.32, 10.85], [5.47, 6.22, 10.85], [2.74, 6.22, 10.86], [1.38, 9.32, 10.86], [3.69, 11.32, 10.86], [0.42, 10.44, 10.86], [3.69, 7.33, 10.86], [0.42, 8.21, 10.86], [2.33, 9.32, 11.96], [1.78, 6.22, 11.96], [4.52, 9.32, 12.85], [5.07, 6.22, 12.85], [1.37, 6.22, 13.96], [2.74, 9.32, 13.96], [0.0, 9.32, 13.96], [4.11, 6.22, 13.96], [0.96, 8.21, 13.96], [3.15, 7.33, 13.96], [0.96, 10.44, 13.96], [3.15, 11.32, 13.96], [5.07, 6.22, 15.07], [4.52, 9.32, 15.07], [1.78, 6.22, 15.96], [2.33, 9.32, 15.96], [4.11, 9.32, 17.07], [0.0, 6.22, 17.07], [2.74, 6.22, 17.07], [1.37, 9.32, 17.07], [3.7, 11.32, 17.07], [0.41, 10.44, 17.07], [3.7, 7.33, 17.07], [0.41, 8.21, 17.07], [2.33, 9.32, 18.18], [1.78, 6.22, 18.18], [4.52, 9.32, 19.07], [5.07, 6.22, 19.07], [1.38, 6.21, 20.12], [2.74, 9.33, 20.2], [5.47, 9.33, 20.19], [4.08, 6.22, 20.11], [0.96, 8.22, 20.18], [3.16, 7.33, 20.13], [0.95, 10.44, 20.2], [3.15, 11.33, 20.22], [5.06, 6.22, 21.2], [4.51, 9.34, 21.3], [1.81, 6.21, 22.03], [2.33, 9.37, 22.22], [4.09, 9.26, 23.36], [5.48, 6.22, 23.06], [2.68, 6.22, 23.23], [1.4, 9.25, 23.34], [3.71, 11.29, 23.31], [0.42, 10.39, 23.53], [3.68, 7.3, 23.2], [0.42, 8.19, 23.1], [2.31, 9.13, 24.48], [2.2, 12.43, 24.83], [4.76, 4.13, 44.55], [0.63, 6.29, 43.57], [3.58, 4.3, 43.25], [3.31, 6.15, 43.33], [4.72, 4.16, 41.85], [1.9, 4.1, 42.09], [3.44, 6.31, 40.53], [0.74, 4.32, 40.57], [0.71, 6.14, 40.58], [2.08, 4.14, 39.15], [4.82, 4.14, 39.18], [0.7, 6.3, 37.74], [3.42, 4.3, 37.72], [3.46, 6.14, 37.75], [4.82, 4.14, 36.33], [2.08, 4.14, 36.35], [3.44, 6.3, 34.91], [0.68, 4.3, 34.9], [0.72, 6.14, 34.92], [2.08, 4.14, 33.51], [4.82, 4.14, 33.53], [0.7, 6.3, 32.09], [3.42, 4.3, 32.07], [3.46, 6.14, 32.1], [4.81, 4.13, 30.7], [2.08, 4.14, 30.67], [3.42, 6.3, 29.26], [0.69, 4.27, 29.29], [0.69, 6.1, 29.27], [1.96, 4.09, 27.79], [4.74, 4.12, 27.91], [0.66, 6.3, 26.53], [3.48, 4.22, 26.55], [3.43, 6.01, 26.46], [4.64, 3.75, 25.19], [4.76, 8.27, 44.55], [0.63, 10.43, 43.57], [3.58, 8.44, 43.25], [3.31, 10.29, 43.33], [4.72, 8.3, 41.85], [1.9, 8.24, 42.09], [3.44, 10.46, 40.53], [0.74, 8.47, 40.57], [0.71, 10.28, 40.58], [2.08, 8.28, 39.15], [4.82, 8.29, 39.18], [0.7, 10.44, 37.74], [3.42, 8.44, 37.72], [3.46, 10.28, 37.75], [4.82, 8.28, 36.33], [2.08, 8.29, 36.35], [3.44, 10.44, 34.91], [0.68, 8.44, 34.9], [0.72, 10.28, 34.92], [2.08, 8.28, 33.51], [4.82, 8.29, 33.53], [0.7, 10.44, 32.09], [3.42, 8.44, 32.07], [3.46, 10.28, 32.1], [4.82, 8.27, 30.69], [2.08, 8.28, 30.65], [3.44, 10.51, 29.33], [0.69, 8.48, 29.28], [0.7, 10.27, 29.28], [1.95, 8.27, 27.76], [4.72, 8.3, 27.91], [0.75, 10.48, 26.33], [3.48, 8.64, 26.56], [3.44, 10.42, 26.68], [4.69, 8.57, 25.2], [4.76, 12.42, 44.55], [0.63, 2.14, 43.57], [3.58, 0.15, 43.25], [3.31, 2.01, 43.33], [4.72, 0.01, 41.85], [1.9, 12.39, 42.09], [3.44, 2.17, 40.53], [0.74, 0.18, 40.57], [0.71, 2.0, 40.58], [2.08, 12.43, 39.15], [4.82, 12.43, 39.18], [0.7, 2.16, 37.74], [3.42, 0.16, 37.72], [3.46, 1.99, 37.75], [4.82, 12.43, 36.33], [2.08, 12.43, 36.35], [3.44, 2.16, 34.91], [0.68, 0.16, 34.9], [0.72, 1.99, 34.92], [2.08, 12.43, 33.51], [4.82, 12.43, 33.53], [0.7, 2.16, 32.09], [3.42, 0.16, 32.07], [3.46, 1.99, 32.1], [4.83, 12.42, 30.72], [2.09, 12.43, 30.7], [3.43, 2.12, 29.29], [0.66, 0.19, 29.23], [0.69, 2.02, 29.29], [2.02, 12.42, 27.84], [4.8, 12.43, 27.95], [0.74, 2.09, 26.34], [3.42, 0.16, 26.46], [3.42, 1.92, 26.63], [4.97, 0.02, 25.24]], "relaxed_positions_A": [[4.4, 3.11, 6.65], [5.2, 0.0, 6.65], [1.28, 12.43, 7.77], [2.83, 3.11, 7.78], [5.46, 3.1, 7.62], [4.13, 12.43, 7.62], [0.99, 2.02, 7.6], [3.12, 1.08, 7.6], [0.99, 4.19, 7.6], [3.12, 5.13, 7.6], [5.02, 12.43, 8.88], [4.58, 3.11, 8.88], [1.77, 12.43, 9.73], [2.35, 3.11, 9.73], [4.12, 3.11, 10.85], [5.47, 0.0, 10.85], [2.74, 12.43, 10.86], [1.38, 3.11, 10.86], [3.69, 5.1, 10.86], [0.42, 4.22, 10.86], [3.69, 1.11, 10.86], [0.42, 2.0, 10.86], [2.33, 3.11, 11.96], [1.78, 0.0, 11.96], [4.52, 3.11, 12.85], [5.07, 0.0, 12.85], [1.37, 0.0, 13.96], [2.74, 3.11, 13.96], [0.0, 3.11, 13.96], [4.11, 0.0, 13.96], [0.96, 2.0, 13.96], [3.15, 1.11, 13.96], [0.96, 4.22, 13.96], [3.15, 5.11, 13.96], [5.07, 0.0, 15.07], [4.52, 3.11, 15.07], [1.78, 0.0, 15.96], [2.33, 3.11, 15.96], [4.11, 3.11, 17.07], [0.0, 0.0, 17.07], [2.74, 0.0, 17.07], [1.37, 3.11, 17.07], [3.7, 5.11, 17.07], [0.41, 4.22, 17.07], [3.7, 1.11, 17.07], [0.41, 2.0, 17.07], [2.33, 3.11, 18.18], [1.78, 0.0, 18.18], [4.52, 3.11, 19.07], [5.07, 0.0, 19.07], [1.37, 0.0, 20.21], [2.74, 3.1, 20.2], [5.47, 3.11, 20.2], [4.12, 12.43, 20.2], [0.95, 1.99, 20.21], [3.14, 1.1, 20.22], [0.96, 4.21, 20.18], [3.16, 5.1, 20.13], [5.08, 12.43, 21.31], [4.5, 3.1, 21.3], [1.74, 12.42, 22.42], [2.32, 3.08, 22.2], [4.06, 3.16, 23.37], [5.44, 0.01, 23.37], [2.77, 12.43, 23.49], [1.38, 3.19, 23.33], [3.69, 5.15, 23.23], [0.39, 4.24, 23.11], [3.7, 1.13, 23.3], [0.41, 2.03, 23.51], [2.29, 3.3, 24.45], [1.64, 6.22, 24.23], [4.4, 9.32, 6.65], [5.2, 6.22, 6.65], [1.28, 6.21, 7.77], [2.83, 9.32, 7.78], [5.46, 9.32, 7.62], [4.13, 6.21, 7.62], [0.99, 8.24, 7.6], [3.12, 7.3, 7.6], [0.99, 10.41, 7.6], [3.12, 11.34, 7.6], [5.02, 6.21, 8.88], [4.58, 9.32, 8.88], [1.77, 6.21, 9.73], [2.35, 9.33, 9.73], [4.12, 9.32, 10.85], [5.47, 6.22, 10.85], [2.74, 6.22, 10.86], [1.38, 9.32, 10.86], [3.69, 11.32, 10.86], [0.42, 10.44, 10.86], [3.69, 7.33, 10.86], [0.42, 8.21, 10.86], [2.33, 9.32, 11.96], [1.78, 6.22, 11.96], [4.52, 9.32, 12.85], [5.07, 6.22, 12.85], [1.37, 6.22, 13.96], [2.74, 9.32, 13.96], [0.0, 9.32, 13.96], [4.11, 6.22, 13.96], [0.96, 8.21, 13.96], [3.15, 7.33, 13.96], [0.96, 10.44, 13.96], [3.15, 11.32, 13.96], [5.07, 6.22, 15.07], [4.52, 9.32, 15.07], [1.78, 6.22, 15.96], [2.33, 9.32, 15.96], [4.11, 9.32, 17.07], [0.0, 6.22, 17.07], [2.74, 6.22, 17.07], [1.37, 9.32, 17.07], [3.7, 11.32, 17.07], [0.41, 10.44, 17.07], [3.7, 7.33, 17.07], [0.41, 8.21, 17.07], [2.33, 9.32, 18.18], [1.78, 6.22, 18.18], [4.52, 9.32, 19.07], [5.07, 6.22, 19.07], [1.38, 6.21, 20.12], [2.74, 9.33, 20.2], [5.47, 9.32, 20.2], [4.08, 6.22, 20.11], [0.96, 8.22, 20.18], [3.16, 7.33, 20.13], [0.95, 10.44, 20.21], [3.14, 11.33, 20.22], [5.07, 6.22, 21.21], [4.51, 9.34, 21.3], [1.81, 6.21, 22.04], [2.33, 9.37, 22.22], [4.09, 9.27, 23.36], [5.47, 6.22, 23.07], [2.68, 6.22, 23.22], [1.4, 9.26, 23.35], [3.71, 11.29, 23.32], [0.42, 10.4, 23.54], [3.69, 7.29, 23.21], [0.41, 8.2, 23.11], [2.31, 9.14, 24.48], [2.18, 12.44, 24.83], [4.79, 4.14, 44.51], [0.64, 6.28, 43.55], [3.6, 4.29, 43.23], [3.32, 6.15, 43.3], [4.7, 4.16, 41.81], [1.89, 4.11, 42.08], [3.44, 6.3, 40.52], [0.77, 4.32, 40.57], [0.7, 6.14, 40.57], [2.08, 4.15, 39.18], [4.82, 4.14, 39.09], [0.73, 6.31, 37.74], [3.51, 4.31, 37.73], [3.45, 6.15, 37.72], [4.8, 4.15, 36.31], [2.05, 4.14, 36.32], [3.46, 6.31, 34.92], [0.75, 4.32, 34.92], [0.71, 6.14, 34.92], [2.06, 4.15, 33.5], [4.8, 4.15, 33.5], [0.72, 6.31, 32.09], [3.49, 4.31, 32.11], [3.45, 6.14, 32.09], [4.81, 4.13, 30.7], [2.07, 4.14, 30.66], [3.44, 6.31, 29.28], [0.73, 4.28, 29.31], [0.7, 6.12, 29.29], [1.96, 4.11, 27.79], [4.75, 4.13, 27.91], [0.67, 6.32, 26.55], [3.49, 4.24, 26.57], [3.44, 6.03, 26.46], [4.64, 3.74, 25.19], [4.79, 8.29, 44.51], [0.63, 10.43, 43.56], [3.6, 8.43, 43.23], [3.32, 10.29, 43.3], [4.7, 8.3, 41.81], [1.89, 8.25, 42.08], [3.44, 10.46, 40.52], [0.77, 8.46, 40.57], [0.69, 10.29, 40.58], [2.08, 8.29, 39.18], [4.82, 8.28, 39.09], [0.72, 10.46, 37.74], [3.51, 8.46, 37.73], [3.45, 10.28, 37.72], [4.8, 8.28, 36.31], [2.06, 8.28, 36.32], [3.46, 10.47, 34.93], [0.74, 8.46, 34.93], [0.71, 10.28, 34.92], [2.06, 8.28, 33.5], [4.81, 8.28, 33.5], [0.72, 10.48, 32.12], [3.49, 8.46, 32.13], [3.45, 10.28, 32.13], [4.81, 8.29, 30.7], [2.07, 8.29, 30.65], [3.45, 10.51, 29.36], [0.73, 8.5, 29.32], [0.71, 10.3, 29.3], [1.94, 8.28, 27.76], [4.72, 8.31, 27.92], [0.76, 10.48, 26.35], [3.49, 8.65, 26.58], [3.43, 10.43, 26.71], [4.69, 8.61, 25.21], [4.77, 12.43, 44.52], [0.64, 2.13, 43.55], [3.59, 0.16, 43.23], [3.33, 2.03, 43.3], [4.7, 0.02, 41.82], [1.88, 12.4, 42.09], [3.44, 2.16, 40.51], [0.76, 0.18, 40.56], [0.69, 2.01, 40.58], [2.08, 12.44, 39.2], [4.82, 12.43, 39.11], [0.72, 2.17, 37.74], [3.5, 0.18, 37.72], [3.45, 2.01, 37.72], [4.81, 12.43, 36.33], [2.06, 12.43, 36.35], [3.46, 2.17, 34.92], [0.73, 0.18, 34.91], [0.71, 2.01, 34.92], [2.08, 12.44, 33.54], [4.82, 12.43, 33.54], [0.71, 2.16, 32.1], [3.46, 0.19, 32.09], [3.45, 2.02, 32.13], [4.82, 12.44, 30.75], [2.09, 12.44, 30.73], [3.44, 2.13, 29.3], [0.7, 0.19, 29.23], [0.7, 2.02, 29.3], [2.02, 12.43, 27.87], [4.8, 12.44, 27.97], [0.75, 2.09, 26.34], [3.46, 0.15, 26.47], [3.42, 1.91, 26.65], [4.97, 0.02, 25.26]], "largest_force_eV_per_A": 0.028}, "notes_on_the_results": {"warnings": ["BaTiO₃'s bare levels, and so the dipole, are those of its partly filled plane, and may be far from a real surface's. So may the line-up, where the crystals hardly bond.", "The film is thin, and has vacuum above it, so one under an electrode could keep more polarisation. Where the cell is wide enough, it may have lost its field by splitting into columns that are polarised in opposite directions, in a pattern that depends on the cell and can differ between the joined cell and the film alone. The comparison with measurements had nearly rigid films, and doesn't test a freed one."]}, "run_times": ["structure search with the learned potential PET-MAD and D3 (249 atoms): 650 s on 16 vCPUs (Intel Xeon).", "r²SCAN+rVV10 potentials and edges of a bulk crystal in our DFT code, 2 runs (5 to 12 atoms): 6 to 8 s each on 16 vCPUs (AMD EPYC, Intel Xeon).", "HSE06 band edges of a bulk crystal in our DFT code, 2 runs (5 to 12 atoms): 6 to 11 s each on 16 vCPUs (AMD EPYC).", "r²SCAN+rVV10 relaxation of a slab in our DFT code, 3 runs (105 to 249 atoms): 110 to 1,093 s each on 16 vCPUs (AMD EPYC, Intel Xeon).", "r²SCAN+rVV10 single point of a slab in our DFT code, 3 runs (105 to 249 atoms): 68 to 317 s each on 16 vCPUs (Intel Xeon).", "r²SCAN+rVV10 single point of a slab in our DFT code, 2 runs (249 atoms): 279 to 296 s each on 16 vCPUs (Intel Xeon).", "r²SCAN+rVV10 single point of a slab in our DFT code, 3 runs (105 to 144 atoms): 212 to 318 s each on 8 vCPUs (Intel Xeon).", "potentials and band edges of a bulk crystal in our DFT code, in r²SCAN+rVV10, 2 runs (5 to 12 atoms): 4 to 7 s each on 16 vCPUs (AMD EPYC, Intel Xeon).", "r²SCAN+rVV10 relaxation of a slab in our DFT code, by its own optimiser, 2 runs (105 to 249 atoms): 71 to 374 s each on 32 vCPUs (AMD EPYC, Intel Xeon).", "HSE06 band edges of NbBO₄, at listed points and over the zone, in our DFT code (12 atoms): 21 s on 16 vCPUs (AMD EPYC).", "HSE06 band edges of BaTiO₃, at listed points and over the zone, in our DFT code (5 atoms): 9 s on 16 vCPUs (AMD EPYC)."]}